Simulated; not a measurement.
{"formula": "Fr2HgF5", "space_group": "P4/mmm", "property": "altermagnetism and spin splitting", "method": {"name": "r²SCAN", "program": "dft", "known_error": "Its classing of a given order agreed with a second analysis for all 137 antiferromagnets in our tests, so it is as sure as the calculated order and structure."}, "notes": ["The values leave out spin–orbit coupling.", "The remaining notes are on the crystal's structure and ground state.", "Nearly all the compounds of Fr from which the hull is built are copies of like elements' compounds, so a missing competing phase is likelier than usual.", "r²SCAN can choose the wrong magnetic order, or give one to a crystal that really has none."], "caution": "The crystal's structure or ground state is in some doubt; see the notes after the results.", "values": {"is_altermagnet": false, "largest_spin_moment_within_a_sphere_μB": 0.33}, "structure": {"cell": {"a": 6.494, "c": 4.689}, "sites": [["Fr", "2e", 0, 0.5, 0.5], ["Hg", "1a", 0, 0, 0], ["F", "1b", 0, 0, 0.5], ["F", "4j", 0.2278, 0.2278, 0]], "relaxed_in": "r²SCAN", "starting_structure": "a guess, made by putting other elements into another crystal's structure, with its cell estimated from like compounds, by learned potentials and a fit to DFT's volumes"}, "ground_state": {"method": "r²SCAN", "program": "dft", "energy_above_hull_meV_per_atom": 0, "magnetic_order": "antiferromagnetic"}, "notes_on_the_results": {"notes": ["In the calculated order, spins are opposed in all of the Hg–Hg pairs at 4.69 Å and in all at 6.49 Å. The real crystal's pattern can be another.", "It isn't an altermagnet, since a translation takes one spin's atoms to the other's, which makes the two spins' bands the same at every k-point. None of the orders that were searched is one.", "The remaining notes are on the crystal's structure and ground state.", "In r²SCAN, a gap as narrow as this crystal's is often half the real one, or less."]}}